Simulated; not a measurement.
{"series": "Paramagnetic defects on a site of Hf in polar orthorhombic HfO₂, at the charge -3", "what_changes": "what is there (a small v is a vacancy)", "about": "These values are gathered from the members' own records, and the series may have further members that aren't given here. A pair of members is compared in the methods that have both. The methods disagree on it if two put it in opposite orders, each by more than any stated margin, and it's otherwise too close to tell if one is within that margin. Signs are counted likewise. A percentage is null where the mean size is within the margin. Agreement between methods doesn't show that they're right.", "quantities": [{"quantity": "the principal hyperfine coupling of ¹⁷⁷Hf, for the shell and along the axis where it's largest in HSE06, in MHz", "methods_and_checks": ["These are calculated by DFT in VASP, in HSE06, a dielectric-dependent PBE0, r²SCAN and PBEsol, all at HSE06's static structure, with no spin–orbit coupling. Even in the hybrids, a small isotropic part can be off by tens of per cent or more for that reason, as each record's tests on radicals show. Each cell has one k-point. For the same spin density a coupling goes as 1/S. Against measured couplings, HSE06's median error in size was 7% for nuclei other than transition-metal guests' own, which passed our check, and 39% for those, which missed it: d³ and d⁵ ions were too small, and the d⁷ and d⁸ ions of Co, Ni and Cu too large."], "members": [{"member": "W_Hf, S = 1/2", "note": "its own record has a further note; the PAW file's error in its metal's a is large", "HSE06": 18.2, "DD-PBE0": 18.6, "r²SCAN": 18.1, "PBEsol": 20.8}, {"member": "v_Hf, S = 1/2", "note": "its own record has a further note; never the lowest charge", "HSE06": -23.7, "DD-PBE0": -23.2, "r²SCAN": -22.9, "PBEsol": -20.3}], "agreement": {"margin": 1.0, "all methods": {"on_each_member's_sign": {"agree": 2, "disagree": 0}, "on_each_pair's_order": {"agree": 1, "disagree": 0}}, "DD-PBE0 against HSE06": {"on_each_member's_sign": {"agree": 2, "disagree": 0}, "on_each_pair's_order": {"agree": 1, "disagree": 0}, "mean_difference": 0.45, "mean_absolute_difference_as_percent_of_the_mean_size": 2.1, "mean_absolute_difference_in_changes_between_members_as_percent_of_their_mean_size": 0.2}, "r²SCAN against HSE06": {"on_each_member's_sign": {"agree": 2, "disagree": 0}, "on_each_pair's_order": {"agree": 1, "disagree": 0}, "mean_difference": 0.35, "mean_absolute_difference_as_percent_of_the_mean_size": 2.1, "mean_absolute_difference_in_changes_between_members_as_percent_of_their_mean_size": 2.1}, "PBEsol against HSE06": {"on_each_member's_sign": {"agree": 2, "disagree": 0}, "on_each_pair's_order": {"agree": 1, "disagree": 0}, "mean_difference": 3.0, "mean_absolute_difference_as_percent_of_the_mean_size": 14.3, "mean_absolute_difference_in_changes_between_members_as_percent_of_their_mean_size": 1.9}}}, {"quantity": "the principal hyperfine coupling of ¹⁷O, for the shell and along the axis where it's largest in HSE06, in MHz", "methods_and_checks": ["These are calculated by DFT in VASP, in HSE06, a dielectric-dependent PBE0, r²SCAN and PBEsol, all at HSE06's static structure, with no spin–orbit coupling. Even in the hybrids, a small isotropic part can be off by tens of per cent or more for that reason, as each record's tests on radicals show. Each cell has one k-point. For the same spin density a coupling goes as 1/S. Against measured couplings, HSE06's median error in size was 7% for nuclei other than transition-metal guests' own, which passed our check, and 39% for those, which missed it: d³ and d⁵ ions were too small, and the d⁷ and d⁸ ions of Co, Ni and Cu too large."], "members": [{"member": "W_Hf, S = 1/2", "note": "its own record has a further note; the PAW file's error in its metal's a is large", "HSE06": -20.7, "DD-PBE0": -20.9, "r²SCAN": -23.2, "PBEsol": -21.5}, {"member": "v_Hf, S = 1/2", "note": "its own record has a further note; never the lowest charge", "HSE06": -292.0, "DD-PBE0": -286.0, "r²SCAN": -329.0, "PBEsol": -228.0}], "agreement": {"margin": 1.0, "all methods": {"on_each_member's_sign": {"agree": 2, "disagree": 0}, "on_each_pair's_order": {"agree": 1, "disagree": 0}}, "DD-PBE0 against HSE06": {"on_each_member's_sign": {"agree": 2, "disagree": 0}, "on_each_pair's_order": {"agree": 1, "disagree": 0}, "mean_difference": 2.9, "mean_absolute_difference_as_percent_of_the_mean_size": 2.0, "mean_absolute_difference_in_changes_between_members_as_percent_of_their_mean_size": 2.3}, "r²SCAN against HSE06": {"on_each_member's_sign": {"agree": 2, "disagree": 0}, "on_each_pair's_order": {"agree": 1, "disagree": 0}, "mean_difference": -19.8, "mean_absolute_difference_as_percent_of_the_mean_size": 12.6, "mean_absolute_difference_in_changes_between_members_as_percent_of_their_mean_size": 12.7}, "PBEsol against HSE06": {"on_each_member's_sign": {"agree": 2, "disagree": 0}, "on_each_pair's_order": {"agree": 1, "disagree": 0}, "mean_difference": 31.6, "mean_absolute_difference_as_percent_of_the_mean_size": 20.7, "mean_absolute_difference_in_changes_between_members_as_percent_of_their_mean_size": 23.9}}}]}